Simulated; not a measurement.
{"series": "Selective deposition: HfCp(NMe₂)₃ [(cyclopentadienyl)tris(dimethylamido)hafnium] on a layer of SiPh(OMe)₃ [trimethoxy(phenyl)silane] on each surface", "what_changes": "the surface", "about": "These values are gathered from the members' own records, and the series may have further members that aren't given here. A pair of members is compared in the methods that have both. The methods disagree on it if two put it in opposite orders, each by more than any stated margin, and it's otherwise too close to tell if one is within that margin. Signs are counted likewise. A percentage is null where the mean size is within the margin. Agreement between methods doesn't show that they're right.", "quantities": [{"quantity": "the whole precursor's adsorption energy on the full layer, in eV", "methods_and_checks": ["Plane-wave PAW DFT on slabs in the DFT code. Learned potentials proposed the structures, r²SCAN+rVV10 converged them, and any other method is a single point on those. Energies have no zero-point terms. Each member has the fastest of its searched reactions, by transition-state theory at 250 °C and 10 Pa, so the sort can change along the series. A product can fall back until its by-product leaves, or until a further step uses it up, which is assumed to take a second. An H atom that splits off an arriving molecule on a metal is assumed not to return. The layer is one packing in a small periodic cell, on an ideal slab, and a missing molecule repeats in every cell. A real layer has a range of gaps, and boundaries and dirt, and can spread aside to make room. A co-reactant can also change it, as by hydrolysing a silane's remaining ligands. So these numbers don't say whether a real film grows. No barrier in a layer has been checked against a measurement. Forty cases on layers were searched again, from another seed and with twice the effort. In r²SCAN+rVV10, 76 bound states moved by 0.06 eV on average (5% of the binding), and three were lower by 0.2 to 0.9 eV. 126 reactions' tops moved by 0.15 eV (13% of their mean distance from the gas's level): 12 were lower by 0.2 to 1.3 eV, and 14 higher by 0.2 to 1.0. So the fastest rate at 250 °C moved over a hundredfold on 17 of 75 faces. Both searches share their potentials and their rules for sites, and can miss the same path. These are calculated steps on ideal slabs, and no forecast of whether or where a film grows, even where the methods agree. A rule that we built on such steps called 22 of 50 published cases of selective deposition rightly (44%), where always saying “no selectivity” gets 25."], "members": [{"member": "amorphous HfO₂ with 6.7 OH per nm²", "r²SCAN+rVV10": -0.79, "rev-vdW-DF2": -0.72, "optB88-vdW": -1.06, "HSE06-D3(BJ)": -0.84, "ωB97M-V": -0.91}, {"member": "amorphous SiO₂ with 4.1 OH per nm²", "r²SCAN+rVV10": -0.78, "rev-vdW-DF2": -0.68, "optB88-vdW": -1.01, "HSE06-D3(BJ)": -0.81, "ωB97M-V": -0.87}, {"member": "bare W(110)", "r²SCAN+rVV10": -1.18, "rev-vdW-DF2": -1.03, "optB88-vdW": -1.41}], "agreement": {"margin": 0.1, "all methods": {"on_each_member's_sign": {"agree": 3, "disagree": 0}, "on_each_pair's_order": {"agree": 2, "disagree": 0, "too_close_to_tell": 1}}, "rev-vdW-DF2 against r²SCAN+rVV10": {"on_each_member's_sign": {"agree": 3, "disagree": 0}, "on_each_pair's_order": {"agree": 2, "disagree": 0, "too_close_to_tell": 1}, "mean_difference": 0.107, "mean_absolute_difference_as_percent_of_the_mean_size": 11.6, "mean_absolute_difference_in_changes_between_members_as_percent_of_their_mean_size": 20.0}, "optB88-vdW against r²SCAN+rVV10": {"on_each_member's_sign": {"agree": 3, "disagree": 0}, "on_each_pair's_order": {"agree": 2, "disagree": 0, "too_close_to_tell": 1}, "mean_difference": -0.243, "mean_absolute_difference_as_percent_of_the_mean_size": 26.5, "mean_absolute_difference_in_changes_between_members_as_percent_of_their_mean_size": 10.0}, "HSE06-D3(BJ) against r²SCAN+rVV10": {"on_each_member's_sign": {"agree": 2, "disagree": 0}, "on_each_pair's_order": {"agree": 0, "disagree": 0, "too_close_to_tell": 1}, "mean_difference": -0.04, "mean_absolute_difference_as_percent_of_the_mean_size": 5.1, "mean_absolute_difference_in_changes_between_members_as_percent_of_their_mean_size": null}, "ωB97M-V against r²SCAN+rVV10": {"on_each_member's_sign": {"agree": 2, "disagree": 0}, "on_each_pair's_order": {"agree": 0, "disagree": 0, "too_close_to_tell": 1}, "mean_difference": -0.105, "mean_absolute_difference_as_percent_of_the_mean_size": 13.4, "mean_absolute_difference_in_changes_between_members_as_percent_of_their_mean_size": null}}}, {"quantity": "the energy of the fastest reaction's top on the full layer, from the reactants, in eV", "methods_and_checks": ["Plane-wave PAW DFT on slabs in the DFT code. Learned potentials proposed the structures, r²SCAN+rVV10 converged them, and any other method is a single point on those. Energies have no zero-point terms. Each member has the fastest of its searched reactions, by transition-state theory at 250 °C and 10 Pa, so the sort can change along the series. A product can fall back until its by-product leaves, or until a further step uses it up, which is assumed to take a second. An H atom that splits off an arriving molecule on a metal is assumed not to return. The layer is one packing in a small periodic cell, on an ideal slab, and a missing molecule repeats in every cell. A real layer has a range of gaps, and boundaries and dirt, and can spread aside to make room. A co-reactant can also change it, as by hydrolysing a silane's remaining ligands. So these numbers don't say whether a real film grows. No barrier in a layer has been checked against a measurement. Forty cases on layers were searched again, from another seed and with twice the effort. In r²SCAN+rVV10, 76 bound states moved by 0.06 eV on average (5% of the binding), and three were lower by 0.2 to 0.9 eV. 126 reactions' tops moved by 0.15 eV (13% of their mean distance from the gas's level): 12 were lower by 0.2 to 1.3 eV, and 14 higher by 0.2 to 1.0. So the fastest rate at 250 °C moved over a hundredfold on 17 of 75 faces. Both searches share their potentials and their rules for sites, and can miss the same path. These are calculated steps on ideal slabs, and no forecast of whether or where a film grows, even where the methods agree. A rule that we built on such steps called 22 of 50 published cases of selective deposition rightly (44%), where always saying “no selectivity” gets 25."], "members": [{"member": "amorphous HfO₂ with 6.7 OH per nm²", "note": "[C₈H₁₁O₂Si]* + HfCp(NMe₂)₃ → NMe₂* + [C₈H₁₁O₂Si]Hf(C₅H₅)(NMe₂)₂*, where the inhibitor's group is in square brackets. Its top is a constrained structure, and no saddle. Somewhere on its path other bonds changed too, or an inhibitor was pushed up.", "rev-vdW-DF2": 3.53, "optB88-vdW": 3.05, "HSE06-D3(BJ)": 3.4, "ωB97M-V": 2.86}, {"member": "amorphous SiO₂ with 4.1 OH per nm²", "note": "O–H* + HfCp(NMe₂)₃ → O–Hf(C₅H₅)(NMe₂)₂* + HNMe₂.", "r²SCAN+rVV10": 0.08, "rev-vdW-DF2": 0.52, "optB88-vdW": -0.06, "HSE06-D3(BJ)": 0.37, "ωB97M-V": -0.28}, {"member": "bare W(110)", "note": "HfCp(NMe₂)₃ → C₁₁H₂₂HfN₃* + H*, by C–H scission, where the product has changes beyond this equation (1 more C–H bond parted). Somewhere on its path other bonds changed too, or an inhibitor was pushed up.", "r²SCAN+rVV10": -0.33, "rev-vdW-DF2": -0.11, "optB88-vdW": -0.37}]}, {"quantity": "the whole precursor's adsorption energy on the layer with one molecule missing, in eV", "methods_and_checks": ["Plane-wave PAW DFT on slabs in the DFT code. Learned potentials proposed the structures, r²SCAN+rVV10 converged them, and any other method is a single point on those. Energies have no zero-point terms. Each member has the fastest of its searched reactions, by transition-state theory at 250 °C and 10 Pa, so the sort can change along the series. A product can fall back until its by-product leaves, or until a further step uses it up, which is assumed to take a second. An H atom that splits off an arriving molecule on a metal is assumed not to return. The layer is one packing in a small periodic cell, on an ideal slab, and a missing molecule repeats in every cell. A real layer has a range of gaps, and boundaries and dirt, and can spread aside to make room. A co-reactant can also change it, as by hydrolysing a silane's remaining ligands. So these numbers don't say whether a real film grows. No barrier in a layer has been checked against a measurement. Forty cases on layers were searched again, from another seed and with twice the effort. In r²SCAN+rVV10, 76 bound states moved by 0.06 eV on average (5% of the binding), and three were lower by 0.2 to 0.9 eV. 126 reactions' tops moved by 0.15 eV (13% of their mean distance from the gas's level): 12 were lower by 0.2 to 1.3 eV, and 14 higher by 0.2 to 1.0. So the fastest rate at 250 °C moved over a hundredfold on 17 of 75 faces. Both searches share their potentials and their rules for sites, and can miss the same path. These are calculated steps on ideal slabs, and no forecast of whether or where a film grows, even where the methods agree. A rule that we built on such steps called 22 of 50 published cases of selective deposition rightly (44%), where always saying “no selectivity” gets 25."], "members": [{"member": "amorphous HfO₂ with 6.7 OH per nm²", "r²SCAN+rVV10": -1.1, "rev-vdW-DF2": -0.95, "optB88-vdW": -1.39, "HSE06-D3(BJ)": -1.15, "ωB97M-V": -1.26}, {"member": "amorphous SiO₂ with 4.1 OH per nm²", "r²SCAN+rVV10": -1.09, "rev-vdW-DF2": -1.0, "optB88-vdW": -1.46, "HSE06-D3(BJ)": -1.21, "ωB97M-V": -1.2}, {"member": "bare W(110)", "r²SCAN+rVV10": -1.8, "rev-vdW-DF2": -1.41, "optB88-vdW": -1.58}], "agreement": {"margin": 0.1, "all methods": {"on_each_member's_sign": {"agree": 3, "disagree": 0}, "on_each_pair's_order": {"agree": 2, "disagree": 0, "too_close_to_tell": 1}}, "rev-vdW-DF2 against r²SCAN+rVV10": {"on_each_member's_sign": {"agree": 3, "disagree": 0}, "on_each_pair's_order": {"agree": 2, "disagree": 0, "too_close_to_tell": 1}, "mean_difference": 0.21, "mean_absolute_difference_as_percent_of_the_mean_size": 15.8, "mean_absolute_difference_in_changes_between_members_as_percent_of_their_mean_size": 42.3}, "optB88-vdW against r²SCAN+rVV10": {"on_each_member's_sign": {"agree": 3, "disagree": 0}, "on_each_pair's_order": {"agree": 2, "disagree": 0, "too_close_to_tell": 1}, "mean_difference": -0.147, "mean_absolute_difference_as_percent_of_the_mean_size": 22.1, "mean_absolute_difference_in_changes_between_members_as_percent_of_their_mean_size": 83.1}, "HSE06-D3(BJ) against r²SCAN+rVV10": {"on_each_member's_sign": {"agree": 2, "disagree": 0}, "on_each_pair's_order": {"agree": 0, "disagree": 0, "too_close_to_tell": 1}, "mean_difference": -0.085, "mean_absolute_difference_as_percent_of_the_mean_size": 7.8, "mean_absolute_difference_in_changes_between_members_as_percent_of_their_mean_size": null}, "ωB97M-V against r²SCAN+rVV10": {"on_each_member's_sign": {"agree": 2, "disagree": 0}, "on_each_pair's_order": {"agree": 0, "disagree": 0, "too_close_to_tell": 1}, "mean_difference": -0.135, "mean_absolute_difference_as_percent_of_the_mean_size": 12.3, "mean_absolute_difference_in_changes_between_members_as_percent_of_their_mean_size": null}}}, {"quantity": "the energy of the fastest reaction's top on the layer with one molecule missing, from the reactants, in eV", "methods_and_checks": ["Plane-wave PAW DFT on slabs in the DFT code. Learned potentials proposed the structures, r²SCAN+rVV10 converged them, and any other method is a single point on those. Energies have no zero-point terms. Each member has the fastest of its searched reactions, by transition-state theory at 250 °C and 10 Pa, so the sort can change along the series. A product can fall back until its by-product leaves, or until a further step uses it up, which is assumed to take a second. An H atom that splits off an arriving molecule on a metal is assumed not to return. The layer is one packing in a small periodic cell, on an ideal slab, and a missing molecule repeats in every cell. A real layer has a range of gaps, and boundaries and dirt, and can spread aside to make room. A co-reactant can also change it, as by hydrolysing a silane's remaining ligands. So these numbers don't say whether a real film grows. No barrier in a layer has been checked against a measurement. Forty cases on layers were searched again, from another seed and with twice the effort. In r²SCAN+rVV10, 76 bound states moved by 0.06 eV on average (5% of the binding), and three were lower by 0.2 to 0.9 eV. 126 reactions' tops moved by 0.15 eV (13% of their mean distance from the gas's level): 12 were lower by 0.2 to 1.3 eV, and 14 higher by 0.2 to 1.0. So the fastest rate at 250 °C moved over a hundredfold on 17 of 75 faces. Both searches share their potentials and their rules for sites, and can miss the same path. These are calculated steps on ideal slabs, and no forecast of whether or where a film grows, even where the methods agree. A rule that we built on such steps called 22 of 50 published cases of selective deposition rightly (44%), where always saying “no selectivity” gets 25."], "members": [{"member": "amorphous HfO₂ with 6.7 OH per nm²", "note": "O–H* + HfCp(NMe₂)₃ → O–Hf(C₅H₅)(NMe₂)₂* + HNMe₂. Its top is a constrained structure, and no saddle. Somewhere on its path other bonds changed too, or an inhibitor was pushed up.", "r²SCAN+rVV10": 0.26, "rev-vdW-DF2": 0.45, "optB88-vdW": -0.07, "HSE06-D3(BJ)": 0.32, "ωB97M-V": 0.08}, {"member": "amorphous SiO₂ with 4.1 OH per nm²", "note": "O–H* + HfCp(NMe₂)₃ → O–Hf(C₅H₅)(NMe₂)₂* + HNMe₂.", "r²SCAN+rVV10": -0.84, "rev-vdW-DF2": -0.65, "optB88-vdW": -1.15, "HSE06-D3(BJ)": -0.84, "ωB97M-V": -0.96}, {"member": "bare W(110)", "note": "HfCp(NMe₂)₃ → C₁₁H₂₂HfN₃* + H*, by C–H scission.", "r²SCAN+rVV10": -1.44, "rev-vdW-DF2": -1.0, "optB88-vdW": -1.02}], "agreement": {"margin": 0.1, "all methods": {"on_each_member's_sign": {"agree": 2, "disagree": 0, "too_close_to_tell": 1}, "on_each_pair's_order": {"agree": 2, "disagree": 1}}, "rev-vdW-DF2 against r²SCAN+rVV10": {"on_each_member's_sign": {"agree": 3, "disagree": 0}, "on_each_pair's_order": {"agree": 3, "disagree": 0}, "mean_difference": 0.273, "mean_absolute_difference_as_percent_of_the_mean_size": 32.3, "mean_absolute_difference_in_changes_between_members_as_percent_of_their_mean_size": 14.7}, "optB88-vdW against r²SCAN+rVV10": {"on_each_member's_sign": {"agree": 2, "disagree": 0, "too_close_to_tell": 1}, "on_each_pair's_order": {"agree": 2, "disagree": 1}, "mean_difference": -0.0733, "mean_absolute_difference_as_percent_of_the_mean_size": 41.7, "mean_absolute_difference_in_changes_between_members_as_percent_of_their_mean_size": 44.1}, "HSE06-D3(BJ) against r²SCAN+rVV10": {"on_each_member's_sign": {"agree": 2, "disagree": 0}, "on_each_pair's_order": {"agree": 1, "disagree": 0}, "mean_difference": 0.03, "mean_absolute_difference_as_percent_of_the_mean_size": 5.5, "mean_absolute_difference_in_changes_between_members_as_percent_of_their_mean_size": 5.5}, "ωB97M-V against r²SCAN+rVV10": {"on_each_member's_sign": {"agree": 1, "disagree": 0, "too_close_to_tell": 1}, "on_each_pair's_order": {"agree": 1, "disagree": 0}, "mean_difference": -0.15, "mean_absolute_difference_as_percent_of_the_mean_size": 27.3, "mean_absolute_difference_in_changes_between_members_as_percent_of_their_mean_size": 5.5}}}]}